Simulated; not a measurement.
{"material": "F-43m InSb(110) on P4₂/nmc ZrO₂(100)", "family": "junctions of semiconductors and insulators", "design": {"substrate": "ZrO2 P4_2/nmc", "film": "InSb", "fit": 1}, "method": "One abrupt interface between two stoichiometric slabs in vacuum, at 0 K, with the film strained to the substrate. Indices are on the axes of each space group's standard setting. Each crystal was relaxed beforehand in r²SCAN+rVV10 in VASP. The learned potential PET-MAD ranked its faces and endings, and with D3 chose the arrangement, and but for magnetic metals and some other magnets set the film's thinning and inner displacements and each slab's far face, which DFT holds as they are. r²SCAN+rVV10 in our DFT code (PAW, 480 eV, dipole correction) relaxed up to 6 Å on each side of the interface, and the same atoms of each slab alone, for up to three pairs of endings. The values are those of the pair with the highest work of separation less the cost of its two cuts, which is the potential's less what the bare slabs gain in DFT. Band edges are those of the unstrained bulk crystals in HSE06, plus any spin–orbit shift from r²SCAN in VASP, lined up by the atoms' potentials in each slab's middle, and followed to the interface along any field there.", "check_against_measurements": {"summary": "The valence offsets were compared with published measurements on 103 pairs, whatever face was measured, and the conduction offsets on 40, many of them derived from measured gaps. They were 0.91 and 0.93 eV off (root mean square). Half of the valence offsets were within 0.38 eV, but 19 missed by over 1 eV, and the worst by 3.9 eV. Sorted afterwards, those with a face that is said to be made neutral by a partly filled plane, or with a warning of a field, did no better than predicting no change, and those with a gap of over 6 eV were about 1.2 eV off. The work and the dipole are unchecked. About a fifth of the library was added after this comparison: most of its magnets, ordered alloys and semimetals, every crystal of over 24 atoms, and those with Pr, Nd or a noble gas.", "properties": {"valence offset": {"bar": "missed, with a mean error in a change of 0.92 eV, against a bar of 0.35 and 1.76 for predicting no change", "least_change_taken_as_resolved": "0.95 eV"}, "conduction offset": {"bar": "missed, with a mean error in a change of 0.70 eV, against a bar of 0.35 and 1.42 for predicting no change", "least_change_taken_as_resolved": "0.95 eV"}}}, "known_limit": "Our DFT code often warns that a k-mesh, which is shifted off Γ, lacks the crystal's symmetry. For 107 bulk crystals with that warning, the HSE06 gaps were within 0.1 eV of VASP's. Its effect on the slabs is untested.", "warnings": ["Nothing tests how far the two crystals would react in time, or whether this interface could be grown. Other faces, endings or oxygen contents can give very different values."], "caution": "Some of these results are doubtful; see the notes after them.", "substrate": {"formula": "ZrO2", "space_group": "P4_2/nmc", "lattice_lengths_A": [3.596, 3.596, 5.201], "face": "(100)", "cells_in_the_ending": 1, "outer_planes_before_relaxing": "ZrO₂, ZrO₂ at 1.8 Å", "on_the_relaxed_bare_face": "each element's outermost atom lies at a depth of 0.0 Å for O and 0.3 Å for Zr", "hse06_gap_eV": 5.69, "r2scan_rvv10_gap_without_spin_orbit_coupling_eV": 4.58, "spin_orbit_coupling_included": true, "bare_ionisation_energy_eV": 7.11, "bare_electron_affinity_eV": 1.42}, "film": {"formula": "InSb", "space_group": "F-43m", "lattice_lengths_A": [6.528, 6.528, 6.528], "face": "(110)", "cells_in_the_ending": 1, "outer_planes_before_relaxing": "InSb, InSb at 2.3 Å", "on_the_relaxed_bare_face": "each element's outermost atom lies at a depth of 0.0 Å for Sb and 0.9 Å for In", "note": "The lattice lengths are the unstrained crystal's, and the bare levels the strained film's.", "hse06_gap_eV": 0.09, "r2scan_rvv10_gap_without_spin_orbit_coupling_eV": 0.09, "spin_orbit_coupling_included": true, "bare_ionisation_energy_eV": 4.48, "bare_electron_affinity_eV": 4.39}, "fit": "2 cells of InSb(110) on 3 of ZrO₂(100), with [001] along [011], in 56.1 Å² and 139 atoms; the film is strained by −2.4% and −4.6% in the plane and +2.9% along its normal", "values": {"valence_offset_eV": 4.01, "conduction_offset_eV": -1.59, "work_of_separation_J_per_m2": 0.57, "shortest_distance_across_A": 2.05, "interface_dipole_eV": 1.38, "alignment": "straddling (type I), with the lower conduction edge in InSb and the higher valence edge in InSb"}, "standard_errors": {}, "definitions": {"valence_offset_eV": "The film's valence edge less the substrate's.", "conduction_offset_eV": "The film's conduction edge less the substrate's.", "work_of_separation_J_per_m2": "The energy to part the interface into two relaxed slabs, with the film still strained.", "shortest_distance_across_A": "The shortest distance between an atom of the substrate and one of the film.", "interface_dipole_eV": "How far joining raises the film's levels against the substrate's, from where a common vacuum level puts them."}, "search": ["the learned potential PET-MAD, with D3's dispersion, relaxed 32 placings, and has a work of separation of 0.62 J/m² for this one", "ZrO₂ ends, before relaxing and in one cell of its face, in ZrO₂, ZrO₂ at 1.8 Å", "InSb ends, before relaxing and in one cell of its face, in InSb, InSb at 2.3 Å"], "other_endings": [], "bonding": "shortest distance across 2.05 Å (In–O, the film's atom first); contacts within 1.17 times their covalent radii and 0.7 Å of both atoms' shortest: In–O 1.8 per nm² at 2.05 Å, Sb–Zr 3.6 per nm² at 3.19–3.28 Å", "structure": {"cell_A": [[3.596, 5.201, 0.0], [-7.192, 5.201, 0.0], [0.0, 0.0, 56.0]], "symbols": "Zr O O Zr O O Zr O O Zr O O Zr O O Zr O O Zr O O Zr O O Zr O O Zr O O Zr O O Zr O O Zr O O Zr O O Zr O O Zr O O Zr O O Zr O O Zr O O Zr O O Zr O O Zr O O Zr O O Zr O O Zr O O Zr O O Zr O O Zr O O Zr O O Zr O O Zr O O Zr O O Zr O O In Sb In Sb In Sb In Sb In Sb In Sb In Sb In Sb In Sb In Sb In Sb In Sb In Sb In Sb In Sb In Sb In Sb In Sb In Sb In Sb", "substrate_atoms": 99, "positions_from_the_learned_potential_A": [[-3.6, 7.31, 6.98], [-1.8, 6.18, 6.64], [-1.8, 8.63, 6.7], [-1.8, 4.76, 8.25], [-3.59, 5.95, 8.5], [-3.6, 8.59, 8.53], [-3.59, 7.75, 10.47], [-1.8, 6.8, 10.47], [-5.4, 4.19, 10.31], [-1.8, 5.2, 12.15], [-3.6, 6.24, 12.15], [-3.6, 8.84, 12.15], [-3.6, 7.8, 13.95], [-1.8, 6.76, 13.95], [-5.39, 4.16, 13.95], [-1.8, 5.2, 15.75], [-3.6, 6.24, 15.75], [-3.6, 8.84, 15.75], [-3.6, 7.8, 17.55], [-1.8, 6.76, 17.55], [-5.39, 4.16, 17.55], [-1.8, 5.2, 19.35], [-3.6, 6.24, 19.35], [-3.6, 8.84, 19.35], [-3.59, 7.82, 21.07], [-1.8, 6.71, 21.2], [-5.42, 4.17, 21.17], [-1.79, 5.0, 22.92], [-3.48, 6.18, 23.28], [-3.66, 8.83, 22.93], [-3.83, 7.67, 24.63], [-0.07, 7.28, 26.56], [-1.88, 8.54, 24.7], [-0.0, 2.11, 6.98], [-5.39, 6.18, 6.64], [1.8, 3.43, 6.7], [-5.39, 4.76, 8.25], [0.0, 0.75, 8.5], [-0.0, 3.39, 8.53], [0.0, 2.55, 10.47], [-5.39, 6.8, 10.47], [1.8, 4.19, 10.31], [-5.39, 5.2, 12.15], [0.0, 1.04, 12.15], [0.0, 3.64, 12.15], [0.0, 2.6, 13.95], [-5.39, 6.76, 13.95], [1.8, 4.16, 13.95], [-5.39, 5.2, 15.75], [0.0, 1.04, 15.75], [0.0, 3.64, 15.75], [0.0, 2.6, 17.55], [-5.39, 6.76, 17.55], [1.8, 4.16, 17.55], [-5.39, 5.2, 19.35], [0.0, 1.04, 19.35], [0.0, 3.64, 19.35], [0.04, 2.51, 21.08], [-5.33, 6.8, 21.07], [1.83, 4.19, 21.12], [-5.41, 4.85, 23.25], [0.08, 0.96, 22.83], [0.06, 3.62, 22.84], [0.05, 2.42, 24.5], [-5.52, 6.35, 24.77], [1.81, 3.76, 24.73], [-0.0, 7.31, 6.98], [1.8, 6.18, 6.64], [-1.8, 3.43, 6.7], [1.8, 4.76, 8.25], [0.0, 5.95, 8.5], [-3.6, 3.39, 8.53], [0.0, 7.75, 10.47], [-1.8, 1.6, 10.47], [-1.8, 4.19, 10.31], [1.8, 5.2, 12.15], [0.0, 6.24, 12.15], [-3.6, 3.64, 12.15], [-3.6, 2.6, 13.95], [-1.8, 1.56, 13.95], [-1.8, 4.16, 13.95], [1.8, 5.2, 15.75], [0.0, 6.24, 15.75], [-3.6, 3.64, 15.75], [-3.6, 2.6, 17.55], [-1.8, 1.56, 17.55], [-1.8, 4.16, 17.55], [1.8, 5.2, 19.35], [0.0, 6.24, 19.35], [-3.6, 3.64, 19.35], [-0.04, 7.81, 21.1], [-1.87, 1.55, 21.28], [-1.8, 4.11, 21.11], [1.8, 5.13, 23.05], [-0.13, 6.19, 23.3], [-3.61, 3.67, 22.9], [-3.31, 2.53, 24.76], [-1.62, 1.29, 24.67], [-1.73, 3.91, 24.68], [-4.55, 4.36, 48.51], [-3.58, 9.71, 49.36], [-4.24, 8.73, 46.76], [-3.42, 6.06, 46.63], [-4.27, 4.76, 44.31], [-3.44, 9.91, 44.31], [-4.27, 8.66, 41.94], [-3.44, 6.01, 41.94], [-4.27, 4.76, 39.56], [-3.44, 9.91, 39.56], [-4.27, 8.66, 37.19], [-3.44, 6.01, 37.19], [-4.27, 4.76, 34.81], [-3.44, 9.91, 34.81], [-4.27, 8.66, 32.44], [-3.44, 6.01, 32.44], [-4.21, 4.84, 29.94], [-3.39, 9.97, 30.14], [-4.47, 8.25, 28.24], [-3.47, 5.8, 27.36], [-0.95, 1.76, 48.51], [0.01, 7.11, 49.36], [-0.64, 6.13, 46.76], [0.18, 3.45, 46.63], [-0.68, 2.16, 44.31], [0.15, 7.31, 44.31], [-0.68, 6.06, 41.94], [0.15, 3.41, 41.94], [-0.68, 2.16, 39.56], [0.15, 7.31, 39.56], [-0.68, 6.06, 37.19], [0.15, 3.41, 37.19], [-0.68, 2.16, 34.81], [0.15, 7.31, 34.81], [-0.68, 6.06, 32.44], [0.15, 3.41, 32.44], [-0.7, 2.21, 30.01], [0.15, 7.36, 30.17], [-0.75, 5.95, 27.94], [0.07, 3.3, 27.57]], "relaxed_positions_A": [[-3.6, 7.31, 6.98], [-1.8, 6.18, 6.64], [-1.8, 8.63, 6.7], [-1.8, 4.76, 8.25], [-3.59, 5.95, 8.5], [-3.6, 8.59, 8.53], [-3.59, 7.75, 10.47], [-1.8, 6.8, 10.47], [-5.4, 4.19, 10.31], [-1.8, 5.2, 12.15], [-3.6, 6.24, 12.15], [-3.6, 8.84, 12.15], [-3.6, 7.8, 13.95], [-1.8, 6.76, 13.95], [-5.39, 4.16, 13.95], [-1.8, 5.2, 15.75], [-3.6, 6.24, 15.75], [-3.6, 8.84, 15.75], [-3.6, 7.8, 17.55], [-1.8, 6.76, 17.55], [-5.39, 4.16, 17.55], [-1.8, 5.2, 19.35], [-3.6, 6.24, 19.35], [-3.6, 8.84, 19.35], [-3.6, 7.83, 21.09], [-1.81, 6.72, 21.17], [-5.43, 4.17, 21.17], [-1.79, 5.0, 22.93], [-3.47, 6.21, 23.25], [-3.67, 8.85, 22.93], [-3.82, 7.67, 24.64], [-0.06, 7.3, 26.56], [-1.88, 8.55, 24.68], [-0.0, 2.11, 6.98], [-5.39, 6.18, 6.64], [1.8, 3.43, 6.7], [-5.39, 4.76, 8.25], [0.0, 0.75, 8.5], [-0.0, 3.39, 8.53], [0.0, 2.55, 10.47], [-5.39, 6.8, 10.47], [1.8, 4.19, 10.31], [-5.39, 5.2, 12.15], [0.0, 1.04, 12.15], [0.0, 3.64, 12.15], [0.0, 2.6, 13.95], [-5.39, 6.76, 13.95], [1.8, 4.16, 13.95], [-5.39, 5.2, 15.75], [0.0, 1.04, 15.75], [0.0, 3.64, 15.75], [0.0, 2.6, 17.55], [-5.39, 6.76, 17.55], [1.8, 4.16, 17.55], [-5.39, 5.2, 19.35], [0.0, 1.04, 19.35], [0.0, 3.64, 19.35], [0.03, 2.51, 21.09], [-5.33, 6.8, 21.06], [1.83, 4.19, 21.12], [-5.41, 4.87, 23.24], [0.07, 0.98, 22.81], [0.05, 3.63, 22.85], [0.04, 2.43, 24.51], [-5.52, 6.37, 24.75], [1.81, 3.77, 24.73], [-0.0, 7.31, 6.98], [1.8, 6.18, 6.64], [-1.8, 3.43, 6.7], [1.8, 4.76, 8.25], [0.0, 5.95, 8.5], [-3.6, 3.39, 8.53], [0.0, 7.75, 10.47], [-1.8, 1.6, 10.47], [-1.8, 4.19, 10.31], [1.8, 5.2, 12.15], [0.0, 6.24, 12.15], [-3.6, 3.64, 12.15], [-3.6, 2.6, 13.95], [-1.8, 1.56, 13.95], [-1.8, 4.16, 13.95], [1.8, 5.2, 15.75], [0.0, 6.24, 15.75], [-3.6, 3.64, 15.75], [-3.6, 2.6, 17.55], [-1.8, 1.56, 17.55], [-1.8, 4.16, 17.55], [1.8, 5.2, 19.35], [0.0, 6.24, 19.35], [-3.6, 3.64, 19.35], [-0.05, 7.81, 21.12], [-1.87, 1.56, 21.25], [-1.79, 4.11, 21.11], [1.8, 5.13, 23.06], [-0.14, 6.21, 23.28], [-3.61, 3.69, 22.9], [-3.32, 2.54, 24.78], [-1.62, 1.3, 24.66], [-1.72, 3.91, 24.68], [-4.53, 4.45, 48.56], [-3.56, 9.8, 49.41], [-4.22, 8.82, 46.81], [-3.4, 6.15, 46.69], [-4.26, 4.85, 44.36], [-3.43, 10.0, 44.36], [-4.26, 8.75, 41.99], [-3.43, 6.1, 41.99], [-4.26, 4.85, 39.61], [-3.43, 10.0, 39.61], [-4.26, 8.75, 37.24], [-3.43, 6.1, 37.24], [-4.26, 4.85, 34.86], [-3.43, 10.0, 34.86], [-4.26, 8.75, 32.49], [-3.43, 6.1, 32.49], [-4.2, 4.91, 30.01], [-3.38, 10.06, 30.18], [-4.48, 8.4, 28.28], [-3.5, 5.94, 27.4], [-0.94, 1.85, 48.56], [0.03, 7.2, 49.41], [-0.63, 6.22, 46.81], [0.19, 3.55, 46.69], [-0.66, 2.25, 44.36], [0.17, 7.4, 44.36], [-0.66, 6.15, 41.99], [0.17, 3.5, 41.99], [-0.66, 2.25, 39.61], [0.17, 7.4, 39.61], [-0.66, 6.15, 37.24], [0.17, 3.5, 37.24], [-0.66, 2.25, 34.86], [0.17, 7.4, 34.86], [-0.66, 6.15, 32.49], [0.17, 3.5, 32.49], [-0.67, 2.31, 30.06], [0.17, 7.44, 30.18], [-0.78, 6.01, 27.98], [0.06, 3.36, 27.56]], "largest_force_eV_per_A": 0.054}, "notes_on_the_results": {"warnings": ["r²SCAN inverts InSb's bands, at least with spin–orbit coupling, so its shifts are those of its p and s levels at Γ, which were told apart once beforehand. Its edges are less sure for that.", "The joined cell has rearranged, moving an atom of O in ZrO₂ by 2.6 Å, and another search could end elsewhere.", "The crystals have begun to react or mix, and the values include that. These atoms have lost at least half of their shortest bonds to their own crystal, and are bonded to the other: 1 O of ZrO₂ (from Zr to In)."]}, "run_times": ["structure search with the learned potential PET-MAD and D3 (139 atoms): 286 s on 16 vCPUs (Intel Xeon).", "r²SCAN+rVV10 potentials and edges of a bulk crystal in our DFT code, 2 runs (2 to 6 atoms): 4 to 5 s each on 16 vCPUs (AMD EPYC).", "HSE06 band edges of a bulk crystal in our DFT code, 2 runs (2 to 6 atoms): 6 s each on 16 vCPUs (AMD EPYC).", "r²SCAN+rVV10 relaxation of a slab in our DFT code, 3 runs (40 to 139 atoms): 82 to 469 s each on 16 vCPUs (AMD EPYC).", "r²SCAN+rVV10 single point of a slab in our DFT code, 3 runs (40 to 139 atoms): 29 to 526 s each on 16 vCPUs (AMD EPYC, Intel Xeon)."]}